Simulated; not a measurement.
{"formula": "Bi10O12(SeO4)3", "space_group": "C2", "property": "surface energy and band edges", "of": {"face": "(0 0 1)", "terminations": ["O, with 2 O (out of O2Se) at 0.55 Å, Se at 1.22 Å, O at 1.45 Å, OSe (out of O2Se) at 1.90 Å and O at 2.44 Å beneath it as cut", "O (out of O2Se), with O at 0.90 Å, Se (out of O2Se) at 1.37 Å and O at 2.05 Å beneath it as cut"]}, "method": {"name": "r²SCAN on a slab", "program": "dft"}, "notes": ["The cut isn't flat, but goes round some atoms.", "The cut breaks 2.9 Bi–O (2.62 to 2.63 Å) bonds per nm², besides 14.7 Bi–O (2.72 to 3.01 Å) contacts, for the two new faces together.", "The slab's two sides differ, so its energy and stress are their means, and any pair of numbers is in the order of the terminations.", "The slab is bare and stoichiometric. A learned potential (PET-OMat) chose its cut.", "The values leave out spin–orbit coupling.", "The remaining notes are on the crystal's structure and ground state.", "With spin–orbit coupling a gap in r²SCAN is usually too narrow, so it needn't be nearer the real one than the gap without."], "caution": "Some of these results are doubtful; see the notes after them.", "structure": {"cell": {"a": 23.791, "b": 5.706, "c": 8.502, "beta": 97}, "sites": [["Bi", "4c", 0.0347, 0, 0.3156], ["Bi", "4c", 0.077, 0.4985, 0.5877], ["Bi", "4c", 0.1463, 0.4959, 0.2398], ["Bi", "4c", 0.1933, 0.9236, 0.5443], ["Bi", "4c", 0.2412, 0.4961, 0.8152], ["Se", "2a", 0, 0.4875, 0], ["Se", "4c", 0.1304, 0.9728, 0.9177], ["O", "2b", 0, 0.2064, 0.5], ["O", "2b", 0, 0.7231, 0.5], ["O", "4c", 0.0201, 0.3278, 0.8553], ["O", "4c", 0.0526, 0.6543, 0.079], ["O", "4c", 0.0798, 0.9031, 0.7759], ["O", "4c", 0.1007, 0.274, 0.3942], ["O", "4c", 0.1077, 0.7578, 0.4154], ["O", "4c", 0.1127, 0.0972, 0.0794], ["O", "4c", 0.1686, 0.7366, 0.9735], ["O", "4c", 0.1739, 0.1518, 0.8371], ["O", "4c", 0.1771, 0.5726, 0.6336], ["O", "4c", 0.2207, 0.7593, 0.3395], ["O", "4c", 0.2235, 0.2758, 0.3129]], "relaxed_in": "r²SCAN", "starting_structure": "a guess, made by putting other elements into another crystal's structure, and relaxing or resizing it with learned potentials", "slab": {"atoms": 111, "thickness_A": 25.3, "surface_cell": {"a": 5.71, "b": 12.23, "gamma": 76.5}}}, "values": {"mean_surface_energy_J_per_m2": null, "ionisation_energy_eV": null, "electron_affinity_eV": null}, "ground_state": {"method": "r²SCAN", "program": "dft", "energy_above_hull_meV_per_atom": 0, "magnetic_order": "none"}, "notes_on_the_results": {"notes": ["As cut, the slab has an electric field inside, from a polar cut or from charge that passes between its sides, and it wasn't relaxed. Another termination of this face needn't have one. Such a field tilts a slab's levels, and makes its energy depend on its thickness. So its figures are unreliable, and none is given as a value.", "The remaining notes are on the crystal's structure and ground state.", "The ground state's band edges weren't searched for again with spin–orbit coupling, so its gap with that may be too wide.", "Without spin–orbit coupling, a wide gap in r²SCAN of an oxide of Bi is typically within about 10% of the measured edge of absorption."], "on_the_method": {"known_error": "None applies, since it gives no value."}}, "run_times": {"this_property": ["The learned potential PET-OMat, first guess at the structure, which DFT may not use (37 atoms): 12 s on 4 vCPUs (AMD EPYC).", "The learned potential PET-OMat, screening and relaxations of candidate slabs, 6 runs: from 2.2 min (at most 128 atoms, 1 face) to 13 min (at most 128 atoms, 13 faces) on 16 vCPUs (AMD EPYC), summing to 31 min.", "r²SCAN single point, 22 runs: from 12 s (37 atoms, 12 k-points, cell with vacuum) to 7.2 min (111 atoms, 40 k-points, cell with vacuum) on 16 vCPUs (AMD EPYC), summing to 51 min.", "r²SCAN relaxation in a fixed cell, 5 runs (cell with vacuum): from 35 s (37 atoms, 6 k-points, 9 steps) to 7.7 min (111 atoms, 21 k-points, 9 steps) on 16 vCPUs, summing to 14 min.", "r²SCAN single point with band energies, 2 runs (cell with vacuum): 2.2 min (74 atoms, 12 k-points, bands at 29 k-points) and 8.4 min (111 atoms, 40 k-points, bands at 22 k-points) on 16 vCPUs (AMD EPYC).", "r²SCAN single point with band energies, 2 runs (37 atoms, 15 k-points, bands at 1 k-point): 34 s each on 4 vCPUs (Intel Xeon).", "HSE06 single point with band energies (37 atoms, 15 k-points, bands at 6 k-points): 66 s on 16 vCPUs (AMD EPYC).", "HSE06 single point, 2 runs (cell with vacuum): 1.9 min (37 atoms, 6 k-points) and 12 min (74 atoms, 8 k-points) on 16 vCPUs.", "Together these used 32 vCPU-hours.", "These runs were for 6 cuts of its faces together."]}}